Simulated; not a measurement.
{"formula": "Eu3PuO6", "space_group": "R-3", "property": "a calculation that gave no result", "of": {"calculation": "relaxation and ground state"}, "method": {"name": "r²SCAN+U (U = 1 eV on Pu)", "program": "dft"}, "structure": {"left_out_as_possibly_compressed": true, "relaxed_in": null, "starting_structure": "a guess, made by putting other elements into another crystal's structure, and relaxing or resizing it with learned potentials"}, "notes_on_the_results": {"notes": ["It was stopped before it finished."]}, "run_times": {"relaxation_and_ground_state": ["The learned potential PET-OMat, first guess at the structure, which DFT may not use (20 atoms): 8 s on 4 vCPUs (AMD EPYC).", "r²SCAN+U single point, 2 runs (20 atoms, spin-polarised): 5.6 min (54 k-points, light settings) and 11 min (32 k-points) on 4 vCPUs (Intel Xeon).", "r²SCAN+U single point, 37 runs (20 atoms, spin-polarised): from 55 s to 42 min (both of those: 100 k-points, light settings) on 16 vCPUs, summing to 8.8 h.", "r²SCAN+U single point, 7 runs (spin-polarised): from 37 min to 3.2 h (both of those: 40 atoms, 54 k-points, light settings) on 32 vCPUs (Intel Xeon), summing to 11 h.", "r²SCAN+U search for the lowest filling of the orbitals (20 atoms, 3×3×3 k-mesh, spin-polarised, light settings): 52 min on 4 vCPUs (Intel Xeon).", "r²SCAN+U single point, with its SCF unconverged (20 atoms, 32 k-points, spin-polarised): 16 min on 4 vCPUs (Intel Xeon).", "r²SCAN+U single point, with its SCF unconverged, 18 runs (spin-polarised): from 2.8 min (20 atoms, 100 k-points, light settings) to 51 min (20 atoms, 320 k-points) on 16 vCPUs, summing to 3.7 h.", "r²SCAN+U single point, with its SCF unconverged, 2 runs (40 atoms, 160 k-points, spin-polarised): 36 to 46 min each on 32 vCPUs (Intel Xeon).", "r²SCAN+U relaxation (20 atoms, 128 k-points, spin-polarised, 8 steps): 10 min on 16 vCPUs (Intel Xeon).", "r²SCAN+U relaxation (20 atoms, 128 k-points, spin-polarised, 7 steps): 1.9 h on 32 vCPUs (Intel Xeon).", "r²SCAN+U single point, unfinished (40 atoms, 64 k-points, spin-polarised, light settings): 5.0 h on 32 vCPUs (AMD EPYC).", "r²SCAN+U relaxation, with its SCF unconverged, 2 runs (spin-polarised): 16 min (40 atoms, 60 k-points) and 17 min (20 atoms, 128 k-points) on 16 vCPUs (Intel Xeon).", "r²SCAN+U relaxation, unfinished (40 atoms, 60 k-points, spin-polarised): 5.0 h on 32 vCPUs (Intel Xeon).", "r²SCAN+U single point, out of memory (40 atoms, 160 k-points, spin-polarised): 4 s on 32 vCPUs (Intel Xeon).", "Together these used 988 vCPU-hours."]}}